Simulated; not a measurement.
{"property": "nucleation of a metal on a surface: a small cluster, flat against heaped", "metal": "Pt", "atoms": 6, "substrate": "monolayer MoTe₂", "series": ["Pt clusters on monolayer MoTe₂, by the number of atoms", "Clusters of 6 atoms on monolayer MoTe₂, by the metal", "Clusters of 6 Pt atoms, by the substrate"], "slab": "It's one free-standing layer. Its cell has 48 atoms.", "method": "Plane-wave PAW DFT, with a dipole correction, a 2×2 k-mesh and 0.03 eV of Gaussian smearing, from which the energies are extrapolated to none. r²SCAN+rVV10 (cutoff 570 eV) chose the structures. PBEsol (420 eV) and rev-vdW-DF2 (420 eV) relaxed those again wherever they give a value, with no wider search. Each of these has its own lattice constant. HSE06+D3(BJ) (420 eV) gives single points on r²SCAN+rVV10's structures. In the DFT code each final energy had a search for lower electronic states with collinear spins, which doesn't try every magnetic order. There is no spin–orbit, zero-point or thermal term, and no vibrations were calculated. The free atom is in each method's lowest state, which needn't be the real atom's.", "search": "The learned potentials PET-MAD-S v1.6.0 and PET-OMat-S v1.0.0 (with D3) and a third one relaxed 530 random, grown and altered starts, and any that split or came within 4.3 Å of its periodic image was dropped. r²SCAN+rVV10 at 450 eV on a 1×1 k-mesh shifted off Γ began to relax 22 of their low structures, and went on with 9, of which 5 had the full settings. A potential also chose some of the relaxations' steps, but every structure here ends on DFT's own forces (at most 0.06 eV/Å, or 0.08 in the other relaxed methods).", "definitions": "A cluster is heaped if an atom sits on top of others, or stands over 1.2 Å above one and clearly further from the slab, so an upright one counts. Any other is called flat, and can be tilted, puckered or even three-dimensional. Either may be a saddle. One under which a bond of the slab has parted counts apart, as reacted. Reactions, alloying and defects weren't searched for. But for their difference, the energies are of the lower of flat and heaped, and a positive binding is a gain.", "known_errors": "This method missed our own marks against measurements. In r²SCAN+rVV10, dimers' binding on metals had a median error of 47% (0.09 eV; always guessing the measured median gives 34%), too strong in 6 of 14, with the right sign in 10 of 11 changes over 0.1 eV. Lone atoms' binding, nearly all on metals, had a median error of 26% (0.53 eV; always guessing the measured median gives 15%), too strong in 21 of 26, with the right sign in 48 of 62 changes over 0.1 eV. Whether the flat cluster of six is the lower gave the observed wetting in 50 of 59 pairs, and wrongly said 'wets' in 9 and 'does not wet' in 0, while guessing that metals alone are wetted gets 50. No nitride, silica or passivated face was among these. A search of twice the effort from another seed, on 25 random pairs of this sort, ended over 0.1 eV lower for 8 of 129 structures and as much higher for 1 (by at most 1.2 eV, or 11% of that one's binding against free atoms). It found 6 forms that the first hadn't, and missed 3. With a denser mesh (and a metal one layer thicker) or a wider sheet, the binding per atom of 12 clusters of four against free atoms moved by at most 0.09 eV (2%). Heaped less flat moved by at most 0.11 eV (10% of its mean size), but for one case whose new search missed the lowest heap, by 2.0 eV.", "doubts": ["Some of these results are doubtful; see the notes after them."], "note": "Its flat form's atoms differ in height by 0.9 Å, so that form isn't a level layer.", "energies_eV": {"heaped less flat, for the whole cluster (positive if flat is lower)": {"r²SCAN+rVV10": -0.59, "PBEsol": -0.51, "rev-vdW-DF2": -0.61, "HSE06+D3(BJ)": -0.25}, "binding per atom, against lone adatoms": {"r²SCAN+rVV10": 0.6, "PBEsol": 0.6, "rev-vdW-DF2": 0.63, "HSE06+D3(BJ)": 0.34}, "binding of the last atom, against a lone adatom": {"r²SCAN+rVV10": 0.71, "PBEsol": 0.75, "rev-vdW-DF2": 0.88}, "energy per atom over the bulk metal": {"r²SCAN+rVV10": 1.89, "PBEsol": 1.82, "rev-vdW-DF2": 1.76}, "binding per atom, against free atoms": {"r²SCAN+rVV10": 4.22, "PBEsol": 4.59, "rev-vdW-DF2": 4.14, "HSE06+D3(BJ)": 3.97}, "binding against two clusters, of 4 and 2 atoms": {"r²SCAN+rVV10": 1.42, "PBEsol": 1.4, "rev-vdW-DF2": 1.6, "HSE06+D3(BJ)": 0.47}, "binding against two clusters, of 3 and 3 atoms": {"r²SCAN+rVV10": 2.09, "PBEsol": 1.74, "rev-vdW-DF2": 2.05}}, "agreement_on_the_sign": {"heaped less flat, for the whole cluster (positive if flat is lower)": "all 4 methods agree", "binding per atom, against lone adatoms": "all 4 methods agree"}, "reacted_over_the_lowest_intact_in_r²SCAN+rVV10_eV": -2.5, "structures_in_r²SCAN+rVV10": {"surface_cell_ang": [[14.16, 0.0], [7.08, 12.26]], "flat": {"shape": "three-dimensional", "raised_atoms": 0, "distances_between_neighbours_ang": [2.57, 2.61, 2.64, 2.65, 2.68, 2.69, 2.69, 2.73, 2.8], "each_atom's_nearest_in_the_slab_ang": ["Te 2.51", "Te 2.51", "Te 2.50", "Te 2.52, Te 2.58, Te 2.60", "Te 2.49", "Te 2.58, Te 2.73, Te 2.77"], "heights_over_the_clean_slab's_highest_atom_but_H_ang": [2.23, 2.19, 2.03, 1.33, 1.97, 1.77], "largest_move_of_a_slab_atom_but_H_ang": 0.25, "bader_charge_e": -1.74, "atoms'_Hirshfeld_moments_muB": [0.0, 0.0, 0.0, 0.0, 0.0, 0.0], "moment_of_the_cell_muB": 0.0, "highest_filled_and_lowest_empty_level_on_the_mesh_from_the_vacuum_eV": [-4.85, -4.48], "binding_within_the_cluster_lifted_off_and_frozen_eV": 17.38, "binding_of_that_frozen_cluster_to_the_slab_eV": 7.33, "distance_to_its_periodic_image_ang": 7.7, "atoms_from_its_middle_ang": ["Pt 0.09 -1.40 0.31", "Pt -0.06 1.39 0.27", "Pt 2.20 0.18 0.11", "Pt 2.47 -2.40 -0.59", "Pt -2.20 -0.20 0.06", "Pt -2.50 2.43 -0.15"], "nearest_slab_atoms_ang": ["Te -2.79 -1.55 -1.95", "Te 2.63 1.57 -1.93", "Te -0.96 1.60 -2.05", "Te 0.69 -1.50 -2.13", "Te 4.52 -1.44 -1.82", "Te 2.59 -4.72 -1.78", "Te -2.70 4.56 -1.85", "Te -4.47 1.54 -1.89", "Mo 2.67 -2.60 -3.64"]}, "heaped": {"shape": "three-dimensional", "raised_atoms": 2, "distances_between_neighbours_ang": [2.5, 2.55, 2.57, 2.57, 2.57, 2.61, 2.65, 2.66, 2.85, 3.39], "each_atom's_nearest_in_the_slab_ang": ["Te 2.56, Te 2.60, Te 2.64", "Te 3.51", "Te 2.60, Te 2.70", "Te 2.56, Te 2.57, Te 2.64", "Te 3.98", "Te 2.50"], "heights_over_the_clean_slab's_highest_atom_but_H_ang": [1.35, 3.18, 1.93, 1.39, 3.76, 2.16], "largest_move_of_a_slab_atom_but_H_ang": 0.27, "bader_charge_e": -1.35, "atoms'_Hirshfeld_moments_muB": [-0.1, 0.1, 0.2, 0.0, -0.1, 0.0], "moment_of_the_cell_muB": 0.0, "highest_filled_and_lowest_empty_level_on_the_mesh_from_the_vacuum_eV": [-4.87, -4.58], "binding_within_the_cluster_lifted_off_and_frozen_eV": 18.36, "binding_of_that_frozen_cluster_to_the_slab_eV": 6.94, "distance_to_its_periodic_image_ang": 10.0, "atoms_from_its_middle_ang": ["Pt -0.20 1.53 -0.94", "Pt -1.06 -0.05 0.88", "Pt 0.42 -1.74 -0.36", "Pt -2.18 -1.51 -0.90", "Pt 0.82 1.56 1.46", "Pt 2.19 0.21 -0.13"], "nearest_slab_atoms_ang": ["Te 3.18 -0.41 -2.34", "Te 1.62 2.78 -2.24", "Te -4.07 -0.41 -2.23", "Te -2.20 -3.70 -2.25", "Te -0.35 -0.52 -2.53", "Te -2.24 2.72 -2.12", "Te 1.37 -3.45 -2.22", "Mo -0.36 1.75 -3.97", "Mo -2.30 -1.55 -4.06"]}, "reacted": {"shape": "three-dimensional", "distances_between_neighbours_ang": [2.6, 2.61, 2.66, 2.67, 2.69, 2.71, 2.99], "each_atom's_nearest_in_the_slab_ang": ["Mo 2.61, Mo 2.62, Mo 2.63", "Te 2.57, Te 2.62, Te 2.65", "Te 2.51, Te 2.60, Te 2.61", "Te 2.53", "Te 2.58, Te 2.65, Te 2.68", "Te 2.53, Te 2.70, Te 2.88"], "heights_over_the_clean_slab's_highest_atom_but_H_ang": [-0.26, 1.57, 1.24, 2.14, 1.68, 1.69], "slab_bonds_parted": {"Mo–Te": 3}, "largest_move_of_a_slab_atom_but_H_ang": 3.36, "bader_charge_e": -2.19, "atoms'_Hirshfeld_moments_muB": [0.0, 0.0, 0.0, 0.0, 0.0, 0.0], "moment_of_the_cell_muB": 0.0, "highest_filled_and_lowest_empty_level_on_the_mesh_from_the_vacuum_eV": [-4.88, -4.59], "distance_to_its_periodic_image_ang": 9.3, "atoms_from_its_middle_ang": ["Pt 1.46 -0.06 -1.60", "Pt 1.56 1.88 0.23", "Pt -2.04 1.80 -0.11", "Pt -0.33 0.04 0.79", "Pt 1.51 -1.89 0.34", "Pt -2.14 -1.76 0.34"], "nearest_slab_atoms_ang": ["Te -2.01 -0.19 -1.63", "Te 1.89 0.05 2.00", "Te -3.94 3.10 -1.30", "Mo -0.17 -1.16 -3.31", "Te -0.17 3.08 -1.39", "Te 3.28 3.04 -1.36", "Mo 1.51 1.98 -3.24", "Mo 3.23 -1.04 -3.29", "Te 3.15 -3.00 -1.43", "Te -0.21 -3.04 -1.37", "Te -3.78 -3.07 -1.36", "Mo -2.08 2.09 -3.15"]}}, "states_in_HSE06+D3(BJ)": {"flat": {"moment_of_the_cell_muB": 0.0, "highest_filled_and_lowest_empty_level_on_the_mesh_from_the_vacuum_eV": [-5.02, -4.21]}, "heaped": {"moment_of_the_cell_muB": 0.0, "highest_filled_and_lowest_empty_level_on_the_mesh_from_the_vacuum_eV": [-4.97, -4.33]}, "clean slab": {"band_edges_from_the_vacuum_on_a_3x3_mesh_through_Gamma_eV": [-5.21, -3.7]}, "D3's_part_of_heaped_less_flat_which_can_jump_with_coordination_eV": 0.3}, "lone_adatom": {"binding_against_the_free_atom_eV": {"r²SCAN+rVV10": 3.61, "PBEsol": 4.0, "rev-vdW-DF2": 3.51, "HSE06+D3(BJ)": 3.62}, "in_r²SCAN+rVV10": {"each_atom's_nearest_in_the_slab_ang": ["Te 2.52, Te 2.52, Te 2.52, Mo 2.83"], "heights_over_the_clean_slab's_highest_atom_but_H_ang": [1.17], "largest_move_of_a_slab_atom_but_H_ang": 0.24, "bader_charge_e": -0.49, "atoms'_Hirshfeld_moments_muB": [0.0], "moment_of_the_cell_muB": 0.0, "highest_filled_and_lowest_empty_level_on_the_mesh_from_the_vacuum_eV": [-5.09, -3.74]}}, "free_atom's_unpaired_electrons": {"r²SCAN+rVV10": 2.0, "PBEsol": 2.0, "rev-vdW-DF2": 2.0, "HSE06+D3(BJ)": 2.0}, "bulk_metal_cohesive_energy_eV": {"r²SCAN+rVV10": 6.11, "PBEsol": 6.41, "rev-vdW-DF2": 5.9}, "clean_slab_in_r²SCAN+rVV10": {"band_edges_from_the_vacuum_on_a_3x3_mesh_through_Gamma_eV": [-5.07, -3.9]}, "other_runs": "Those of the lone adatom, the clean slab and the other references are in this pair's record of two atoms, and each smaller cluster's in its own.", "notes_on_the_results": {"doubts": ["With 6 Pt a reacted structure lies lower in r²SCAN+rVV10, so the intact ones that the energies use are only metastable.", "The program questioned the state or energy of the heaped cluster in r²SCAN+rVV10 (unconfirmed_state), the heaped cluster in HSE06+D3(BJ) (unconfirmed_state), the free atom in PBEsol (fractionally_occupied_shell) and the free atom in rev-vdW-DF2 (fractionally_occupied_shell)."]}, "run_times": ["relaxations with a learned potential, and not DFT, 5 runs (54 atoms): 1 to 18 s each on one shared H100.", "search for a cluster's structures on the learned potential PET-MAD-S v1.6.0 (54 atoms): 564 s on 8 vCPUs (AMD EPYC).", "search for a cluster's structures on the learned potential PET-OMat-S v1.0.0 (54 atoms): 451 s on 8 vCPUs (AMD EPYC).", "r²SCAN+rVV10 points of a first look at a cluster, in the DFT code, 10 runs (54 atoms): 143 to 496 s each on 8 vCPUs (AMD EPYC, AMD EPYC 9755, Intel Xeon).", "r²SCAN+rVV10 points of a first look at a cluster (first steps chosen on PET-OMat-S v1.0.0, corrected to them), in the DFT code, 5 runs (54 atoms): 172 to 246 s each on 8 vCPUs (AMD EPYC, AMD EPYC 9755).", "r²SCAN+rVV10 points of a first look at a cluster (first steps chosen on PET-MAD-S v1.6.0, corrected to them), in the DFT code, 7 runs (54 atoms): 142 to 395 s each on 8 vCPUs (AMD EPYC, AMD EPYC 9755, Intel Xeon).", "r²SCAN+rVV10 points that relax a cluster (first steps chosen on PET-MAD-S v1.6.0, corrected to them), in the DFT code, 3 runs (54 atoms): 69 to 223 s each on 8 vCPUs (AMD EPYC, Intel Xeon).", "r²SCAN+rVV10 points that relax a cluster, in the DFT code, 4 runs (54 atoms): 41 to 147 s each on 8 vCPUs (AMD EPYC, Intel Xeon).", "r²SCAN+rVV10 points that relax a cluster (first steps chosen on PET-OMat-S v1.0.0, corrected to them), in the DFT code, 2 runs (54 atoms): 99 to 764 s each on 8 vCPUs (Intel Xeon).", "r²SCAN+rVV10 points that relax a cluster, with the search for lower states (first steps chosen on PET-MAD-S v1.6.0, corrected to them), in the DFT code, 3 runs (54 atoms): 943 to 3,389 s each on 16 vCPUs (AMD EPYC, Intel Xeon).", "r²SCAN+rVV10 points that relax a cluster, with the search for lower states, in the DFT code (54 atoms): 569 s on 16 vCPUs (AMD EPYC).", "r²SCAN+rVV10 points that relax a cluster, with the search for lower states (first steps chosen on PET-OMat-S v1.0.0, corrected to them), in the DFT code (54 atoms): 1,216 s on 16 vCPUs (Intel Xeon).", "PBEsol points that relax a cluster, with the search for lower states, in the DFT code (54 atoms): 181 s on 16 vCPUs (AMD EPYC).", "rev-vdW-DF2 points that relax a cluster, with the search for lower states, in the DFT code (54 atoms): 672 s on 16 vCPUs (Intel Xeon).", "HSE06+D3(BJ) single point of a cluster on its slab, with the search for lower states, in the DFT code, 2 runs (54 atoms): 66 to 123 s each on one H100.", "r²SCAN+rVV10 single points of a cluster lifted off its slab, with the search for lower states, in the DFT code, 2 runs (6 atoms): 770 to 853 s each on 8 vCPUs (Intel Xeon).", "PBEsol points that relax a cluster, with the search for lower states (first steps chosen on PET-MAD-S v1.6.0, corrected to them), in the DFT code (54 atoms): 329 s on 16 vCPUs (Intel Xeon).", "rev-vdW-DF2 points that relax a cluster, with the search for lower states (first steps chosen on PET-MAD-S v1.6.0, corrected to them), in the DFT code (54 atoms): 575 s on 16 vCPUs (Intel Xeon)."]}